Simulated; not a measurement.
{"material": "amorphous Si₆₈La₂₆Ti₆ oxynitride with 33% N", "family": "silicate, aluminate and oxynitride glasses", "design": {"Al": 0, "Mg": 0, "Sr": 0, "La": 26, "Y": 0, "Sc": 0, "Ta": 0, "Ti": 6, "nitrogen": 33}, "nominal_atomic_percent": {"Si": 26.1, "La": 9.98, "Ti": 2.3, "O": 41.28, "N": 20.33}, "method": "One small cell of this glass, which a learned potential quenched from the melt. r²SCAN in the DFT code relaxed the atoms without spin, in a cell whose volume the potential had set, and HSE06 was run on the result. A gap lies between a cell's highest filled and lowest empty levels at Γ, so tail and defect states count. The formation energy is from the elements' crystals and O₂ and N₂ molecules, with no correction. The quench is many orders of magnitude faster than any real melt's, and the glass has no hydrogen or pores, so a deposited film may be denser or lighter. This composition may crystallise, unmix or lose nitrogen when it is really melted.", "check_against_measurements": "None of these values has been checked against measurements.", "atoms_in_the_cell": {"La": 8, "N": 16, "O": 32, "Si": 21, "Ti": 1}, "shows_crystalline_order": false, "formation_energy_ev_per_atom": -2.464, "r2scan_gap_ev": 2.441, "hse06_gap_ev": 3.594, "relaxation": {"converged": true, "steps": 13, "energy_change_ev": -0.244, "largest_force_left_ev_per_angstrom": 0.032}, "structure_from_the_learned_potential": {"cubic_cell_side_angstrom": 10.263, "positions_angstrom": {"La": [[0.307, 1.661, 3.331], [1.12, 5.266, 2.048], [3.809, 8.988, 9.696], [1.736, 1.633, 6.933], [6.881, 0.357, 2.231], [7.193, 5.849, 4.419], [7.702, 9.924, 8.737], [4.189, 3.031, 3.457]], "N": [[1.212, 4.841, 9.983], [6.298, 1.783, 7.836], [6.077, 1.738, 5.148], [2.098, 8.972, 7.939], [10.094, 0.109, 8.479], [3.209, 6.369, 3.034], [9.185, 5.466, 5.923], [7.138, 7.108, 6.501], [2.323, 7.445, 5.529], [8.85, 1.153, 0.462], [3.88, 5.413, 0.331], [3.794, 4.419, 8.28], [8.808, 3.806, 9.934], [8.94, 10.179, 3.325], [1.902, 9.313, 3.368], [7.686, 7.668, 2.941]], "O": [[3.873, 9.912, 5.308], [3.685, 5.13, 5.482], [3.752, 2.663, 6.216], [1.132, 0.093, 0.858], [3.861, 0.919, 8.237], [7.348, 8.69, 0.408], [8.288, 2.963, 6.417], [6.335, 4.837, 9.299], [4.846, 2.774, 10.092], [10.086, 7.798, 4.308], [2.218, 3.482, 2.607], [8.561, 6.07, 8.577], [5.899, 4.16, 6.4], [7.751, 6.043, 0.822], [2.404, 8.077, 0.883], [9.628, 7.97, 7.352], [5.442, 5.026, 2.722], [10.209, 8.138, 1.85], [5.405, 7.322, 1.397], [4.293, 0.557, 2.772], [0.228, 3.685, 7.691], [9.592, 3.381, 2.135], [0.865, 2.227, 9.637], [2.395, 1.434, 4.396], [5.033, 7.304, 4.988], [7.081, 2.589, 1.764], [0.72, 9.69, 5.903], [5.992, 9.45, 6.826], [0.339, 3.012, 5.302], [5.632, 0.301, 9.997], [4.393, 7.595, 7.46], [2.246, 6.457, 8.213]], "Si": [[0.476, 9.151, 7.528], [1.192, 8.529, 4.783], [0.17, 3.712, 9.342], [5.691, 7.879, 6.434], [3.543, 6.574, 4.651], [1.366, 8.948, 1.73], [8.661, 6.633, 7.046], [7.86, 5.19, 9.707], [3.199, 0.107, 3.882], [8.521, 2.753, 1.034], [4.436, 6.047, 1.898], [9.145, 8.541, 3.129], [4.858, 4.34, 9.641], [9.636, 3.897, 6.269], [0.076, 0.822, 10.015], [2.726, 7.611, 7.194], [2.643, 5.319, 9.284], [5.153, 1.552, 9.054], [4.248, 4.145, 6.67], [7.083, 7.426, 1.378], [6.719, 2.68, 6.448]], "Ti": [[5.027, 0.772, 6.289]]}}, "structure_relaxed_by_dft": {"cubic_cell_side_angstrom": 10.263, "positions_angstrom": {"La": [[0.266, 1.672, 3.276], [1.004, 5.289, 2.061], [3.954, 8.923, 9.623], [1.775, 1.628, 6.877], [6.891, 0.342, 2.23], [7.167, 5.819, 4.368], [7.704, 10.038, 8.762], [4.074, 3.077, 3.337]], "N": [[1.23, 4.83, 10.006], [6.182, 1.819, 7.914], [6.206, 1.658, 5.28], [2.11, 8.843, 7.986], [10.129, 0.053, 8.541], [3.196, 6.34, 2.996], [9.161, 5.429, 5.894], [7.133, 7.085, 6.429], [2.328, 7.433, 5.499], [8.846, 1.173, 0.457], [3.895, 5.485, 0.255], [3.816, 4.364, 8.256], [8.815, 3.798, 9.901], [8.947, 10.17, 3.25], [1.92, 9.353, 3.411], [7.756, 7.623, 2.867]], "O": [[3.797, 10.026, 5.403], [3.72, 5.124, 5.452], [3.813, 2.639, 6.181], [1.098, 0.177, 0.961], [3.758, 0.951, 8.413], [7.337, 8.661, 0.32], [8.313, 2.955, 6.637], [6.349, 4.809, 9.235], [4.823, 2.839, 10.203], [10.099, 7.809, 4.305], [2.122, 3.479, 2.545], [8.565, 6.059, 8.524], [5.928, 4.144, 6.378], [7.737, 6.028, 0.76], [2.532, 8.257, 0.896], [9.619, 7.962, 7.305], [5.446, 5.018, 2.622], [0.049, 8.124, 1.847], [5.422, 7.349, 1.399], [4.311, 0.614, 2.868], [0.302, 3.723, 7.688], [9.533, 3.458, 2.132], [0.855, 2.233, 9.636], [2.351, 1.505, 4.372], [5.022, 7.342, 4.95], [7.071, 2.596, 1.773], [0.749, 9.675, 5.949], [5.912, 9.39, 6.955], [0.273, 2.951, 5.335], [5.623, 0.358, 10.091], [4.375, 7.441, 7.436], [2.157, 6.281, 8.053]], "Si": [[0.501, 9.101, 7.574], [1.199, 8.546, 4.789], [0.186, 3.719, 9.335], [5.671, 7.847, 6.435], [3.543, 6.577, 4.61], [1.421, 9.012, 1.752], [8.658, 6.627, 6.997], [7.871, 5.176, 9.654], [3.192, 0.172, 3.943], [8.494, 2.768, 1.026], [4.438, 6.071, 1.86], [9.185, 8.536, 3.089], [4.866, 4.365, 9.621], [9.638, 3.883, 6.311], [0.093, 0.831, 10.045], [2.709, 7.514, 7.174], [2.633, 5.278, 9.23], [5.066, 1.588, 9.173], [4.284, 4.13, 6.635], [7.101, 7.419, 1.324], [6.746, 2.683, 6.553]], "Ti": [[5.069, 0.804, 6.363]]}}, "run_times": ["a learned potential's quench at 7 K/ps in LAMMPS, 4 melts to a run, 4 runs (399 to 401 atoms): 4,222 to 4,498 s each on 4 vCPUs (AMD EPYC).", "a learned potential's quench of 6 small cells in LAMMPS (78 atoms): 209 s on 4 vCPUs (AMD EPYC).", "r²SCAN relaxation, 6 runs (78 to 81 atoms): 43 to 143 s each on 16 vCPUs (AMD EPYC, Intel Xeon).", "r²SCAN single point, 6 runs (78 to 81 atoms): 8 to 19 s each on 16 vCPUs (AMD EPYC, Intel Xeon).", "HSE06 single point, 6 runs (78 to 81 atoms): 13 to 33 s each on 16 vCPUs (AMD EPYC, Intel Xeon)."]}